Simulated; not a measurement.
{"formula": "GdReH9", "space_group": "P6_3/mmc", "property": "orbital make-up of the electronic states", "method": {"name": "r²SCAN, with Löwdin's projections of the states", "program": "our DFT code", "known_error": "In our tests on 61 crystals, our DFT code and VASP agreed within 0.05 eV on a centre and 1 point on a share nine times in ten, but another choice of orbitals often changes a share by 10 to 60% of itself, and typically moves a centre by 0.1 eV, or by 0.3 for an early metal's d and 0.7 for a metal's p."}, "notes": ["Our DFT code projects the states on free atoms' orbitals, made orthogonal by Löwdin's method, and our own script averages over energy, so counts and shares are approximate.", "A shell's centre is the mean energy of the middle 80% of its filled states, over all its element's atoms, and its marks are the means around their 10% and 90% points. Its count includes its share of the bonds, so a formally empty shell has one too.", "r²SCAN puts Gd's filled 4f states about 3 eV too high, and its empty ones too low.", "Energies are from the valence-band top, and states are counted down to −12 eV, or −17 for Gd 5d. A shell may have gaps between its marks, so its centre is a mean and needn't be a level. Weight in a distant band can pull a mark far out, and the centre too.", "The shares of the highest filled and the lowest empty state are means over any states that are degenerate with them. Those within 0.3 eV can differ, since a flatter band nearby can outweigh that state.", "The rest of the states lies in shells that aren't named, such as most elements' outer s, or in no orbital, as between the atoms. Most metals' empty p shells aren't projected on, so their neighbours' counts and shares take in part of that weight.", "The d shell of Gd is wide enough to take in part of the neighbours' states, so its weight in the filled states can be too high.", "These states are calculated without spin–orbit coupling, which would split Gd 4f and Re 5d, and could mix or swap the make-up of the band edges.", "The remaining notes are on the crystal's structure and ground state.", "The ground state's two gaps alone don't show whether spin–orbit coupling has inverted the bands.", "r²SCAN can choose the wrong magnetic order, or give one to a crystal that really has none."], "caution": "The crystal's structure or ground state is in some doubt; see the notes after the results.", "values": {"filled_shells": {"Gd 5d": {"electrons_per_atom": 1.8, "centre_eV": -5.36, "lower_mark_eV": -8.3, "upper_mark_eV": -0.1}, "Gd 4f": {"electrons_per_atom": 7.1, "centre_eV": -6.43, "lower_mark_eV": -6.6, "upper_mark_eV": -6.0}, "Re 5d": {"electrons_per_atom": 6.1, "centre_eV": -5.49, "lower_mark_eV": -7.2, "upper_mark_eV": -2.8}, "H 1s": {"electrons_per_atom": 1.1, "centre_eV": -6.19, "lower_mark_eV": -9.4, "upper_mark_eV": -4.1}}, "shares_within_0.3_eV_of_the_valence_band_top_percent": {"Re 5d": 43, "Gd 5d": 35, "Gd 4f": 11, "H 1s": 8, "the rest": 3}, "shares_within_0.3_eV_of_the_conduction_band_bottom_percent": {"Gd 4f": 69, "Gd 5d": 14, "Re 5d": 11, "H 1s": 5, "the rest": 2}, "shares_of_the_highest_filled_state_percent": {"Gd 5d": 34, "Re 5d": 31, "Gd 4f": 25, "H 1s": 7, "the rest": 2}, "shares_of_the_lowest_empty_state_percent": {"Gd 4f": 66, "Re 5d": 15, "H 1s": 14, "the rest": 5}}, "structure": {"cell": {"a": 4.821, "c": 8.51}, "sites": [["Gd", "2a", 0, 0, 0], ["Re", "2c", "1/3", "2/3", 0.25], ["H", "6h", 0.13, 0.26, 0.25], ["H", "12k", 0.4784, 0.9568, 0.1085]], "relaxed_in": "r²SCAN", "starting_structure": "a guess, made by putting other elements into another crystal's structure, and relaxing or resizing it with learned potentials"}, "ground_state": {"method": "r²SCAN", "program": "our DFT code", "energy_above_hull_meV_per_atom": 47, "magnetic_order": "antiferromagnetic"}, "notes_on_the_results": {"notes": ["The remaining notes are on the crystal's structure and ground state.", "In its magnetic order, a distortion strains the crystal by up to 0.5% and shifts atoms by up to 0.07 Å, which is averaged out in the structure that is given.", "In r²SCAN, a gap as narrow as this crystal's is often half the real one, or less."]}, "run_times": {"this_property": ["Our DFT code, r²SCAN single point with density of states (44 atoms, 96 k-points, 588-point k-mesh for the density of states, spin-polarised): 55 s on 16 vCPUs (AMD EPYC)."]}}